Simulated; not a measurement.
{"material": "P-3m1 HfS₂(0001) on Fm-3m HfO₂(111)", "family": "junctions of semiconductors and insulators", "design": {"substrate": "HfO2 Fm-3m", "film": "HfS2", "fit": 1}, "method": "One abrupt interface between two stoichiometric slabs in vacuum, at 0 K, with the film strained to the substrate. Indices are on the axes of each space group's standard setting. Each crystal was relaxed beforehand in r²SCAN+rVV10 in VASP. The learned potential PET-MAD ranked its faces and endings, and with D3 chose the arrangement, and but for magnetic metals and some other magnets set the film's thinning and inner displacements and each slab's far face, which DFT holds as they are. r²SCAN+rVV10 in our DFT code (PAW, 480 eV, dipole correction) relaxed up to 6 Å on each side of the interface, and the same atoms of each slab alone, for up to three pairs of endings. The values are those of the pair with the highest work of separation less the cost of its two cuts, which is the potential's less what the bare slabs gain in DFT. Band edges are those of the unstrained bulk crystals in HSE06, plus any spin–orbit shift from r²SCAN in VASP, lined up by the atoms' potentials in each slab's middle, and followed to the interface along any field there.", "check_against_measurements": {"summary": "The valence offsets were compared with published measurements on 103 pairs, whatever face was measured, and the conduction offsets on 40, many of them derived from measured gaps. They were 0.91 and 0.93 eV off (root mean square). Half of the valence offsets were within 0.38 eV, but 19 missed by over 1 eV, and the worst by 3.9 eV. Sorted afterwards, those with a face that is said to be made neutral by a partly filled plane, or with a warning of a field, did no better than predicting no change, and those with a gap of over 6 eV were about 1.2 eV off. The work and the dipole are unchecked. About a fifth of the library was added after this comparison: most of its magnets, ordered alloys and semimetals, every crystal of over 24 atoms, and those with Pr, Nd or a noble gas.", "properties": {"valence offset": {"bar": "missed, with a mean error in a change of 0.92 eV, against a bar of 0.35 and 1.76 for predicting no change", "least_change_taken_as_resolved": "0.95 eV"}, "conduction offset": {"bar": "missed, with a mean error in a change of 0.70 eV, against a bar of 0.35 and 1.42 for predicting no change", "least_change_taken_as_resolved": "0.95 eV"}}}, "known_limit": "Our DFT code often warns that a k-mesh, which is shifted off Γ, lacks the crystal's symmetry. For 107 bulk crystals with that warning, the HSE06 gaps were within 0.1 eV of VASP's. Its effect on the slabs is untested.", "warnings": ["Nothing tests how far the two crystals would react in time, or whether this interface could be grown. Other faces, endings or oxygen contents can give very different values."], "substrate": {"formula": "HfO2", "space_group": "Fm-3m", "lattice_lengths_A": [5.038, 5.038, 5.038], "face": "(111)", "cells_in_the_ending": 1, "outer_planes_before_relaxing": "O, Hf at 0.7 Å, O at 1.5 Å, O at 2.9 Å", "on_the_relaxed_bare_face": "each element's outermost atom lies at a depth of 0.0 Å for O and 0.8 Å for Hf", "hse06_gap_eV": 5.43, "r2scan_rvv10_gap_without_spin_orbit_coupling_eV": 4.29, "spin_orbit_coupling_included": true, "bare_ionisation_energy_eV": 7.88, "bare_electron_affinity_eV": 2.45}, "film": {"formula": "HfS2", "space_group": "P-3m1", "lattice_lengths_A": [3.63, 3.63, 5.885], "face": "(0001)", "cells_in_the_ending": 1, "outer_planes_before_relaxing": "S, Hf at 1.4 Å, S at 2.9 Å", "on_the_relaxed_bare_face": "each element's outermost atom lies at a depth of 0.0 Å for S and 1.5 Å for Hf", "note": "The lattice lengths are the unstrained crystal's, and the bare levels the strained film's.", "hse06_gap_eV": 1.85, "r2scan_rvv10_gap_without_spin_orbit_coupling_eV": 1.33, "spin_orbit_coupling_included": true, "bare_ionisation_energy_eV": 6.75, "bare_electron_affinity_eV": 4.9}, "fit": "1 cell of HfS₂(0001) on 1 of HfO₂(111), with [1-210] along [10-1], in 11.0 Å² and 33 atoms; the film is strained by −1.9% and −1.9% in the plane and +1.2% along its normal", "values": {"valence_offset_eV": 0.54, "conduction_offset_eV": -3.04, "work_of_separation_J_per_m2": 0.44, "shortest_distance_across_A": 3.27, "interface_dipole_eV": -0.59, "alignment": "straddling (type I), with the lower conduction edge in HfS₂ and the higher valence edge in HfS₂"}, "standard_errors": {}, "definitions": {"valence_offset_eV": "The film's valence edge less the substrate's.", "conduction_offset_eV": "The film's conduction edge less the substrate's.", "work_of_separation_J_per_m2": "The energy to part the interface into two relaxed slabs, with the film still strained.", "shortest_distance_across_A": "The shortest distance between an atom of the substrate and one of the film.", "interface_dipole_eV": "How far joining raises the film's levels against the substrate's, from where a common vacuum level puts them."}, "search": ["the learned potential PET-MAD, with D3's dispersion, relaxed 32 placings, and has a work of separation of 0.57 J/m² for this one", "HfO₂ ends, before relaxing and in one cell of its face, in O, Hf at 0.7 Å, O at 1.5 Å, O at 2.9 Å", "HfS₂ ends, before relaxing and in one cell of its face, in S, Hf at 1.4 Å, S at 2.9 Å"], "other_endings": [], "bonding": "shortest distance across 3.27 Å (S–O, the film's atom first); contacts within 1.17 times their covalent radii and 0.7 Å of both atoms' shortest: none", "structure": {"cell_A": [[3.562, 0.0, 0.0], [-1.781, 3.085, 0.0], [0.0, 0.0, 56.0]], "symbols": "O Hf O O Hf O O Hf O O Hf O O Hf O O Hf O O Hf O S Hf S S Hf S S Hf S S Hf S", "substrate_atoms": 21, "positions_from_the_learned_potential_A": [[0.0, 2.06, 6.9], [1.78, 3.08, 7.7], [1.78, 1.03, 8.43], [1.78, 3.08, 9.83], [1.78, 1.03, 10.57], [-0.0, 2.06, 11.3], [1.78, 1.03, 12.77], [0.0, 2.06, 13.5], [-0.0, 0.0, 14.22], [0.0, 2.06, 15.68], [-0.0, 0.0, 16.4], [1.78, 1.03, 17.13], [-0.0, 0.0, 18.59], [1.78, 1.03, 19.31], [0.0, 2.06, 20.04], [1.78, 1.03, 21.5], [-0.0, 2.06, 22.24], [0.0, 0.0, 22.97], [0.0, 2.06, 24.38], [3.56, 0.0, 25.12], [1.78, 1.03, 25.86], [1.78, 1.04, 49.1], [-0.0, 2.06, 47.63], [3.56, 0.01, 46.17], [1.77, 1.04, 43.16], [-0.01, 2.07, 41.69], [3.55, 0.01, 40.22], [1.77, 1.04, 37.2], [-0.01, 2.07, 35.73], [3.55, 0.01, 34.26], [1.77, 1.03, 31.26], [-0.01, 2.06, 29.8], [3.55, 0.0, 28.32]], "relaxed_positions_A": [[0.0, 2.06, 6.9], [1.78, 3.08, 7.7], [1.78, 1.03, 8.43], [1.78, 3.08, 9.83], [1.78, 1.03, 10.57], [-0.0, 2.06, 11.3], [1.78, 1.03, 12.77], [0.0, 2.06, 13.5], [0.0, 0.0, 14.22], [0.0, 2.06, 15.68], [0.0, 0.0, 16.4], [1.78, 1.03, 17.13], [0.0, 0.0, 18.59], [1.78, 1.03, 19.31], [0.0, 2.06, 20.04], [1.78, 1.03, 21.51], [-0.0, 2.06, 22.24], [-0.0, 0.0, 22.98], [-0.0, 2.06, 24.38], [3.56, 0.0, 25.11], [1.78, 1.03, 25.88], [1.78, 1.03, 49.18], [0.0, 2.05, 47.71], [3.56, -0.0, 46.24], [1.77, 1.03, 43.23], [-0.01, 2.06, 41.76], [3.55, 0.01, 40.3], [1.77, 1.03, 37.27], [-0.01, 2.06, 35.81], [3.55, 0.01, 34.34], [1.78, 1.03, 31.36], [-0.0, 2.06, 29.9], [3.56, 0.0, 28.43]], "largest_force_eV_per_A": 0.018}, "run_times": ["structure search with the learned potential PET-MAD and D3 (33 atoms): 93 s on 16 vCPUs (AMD EPYC).", "r²SCAN+rVV10 potentials and edges of a bulk crystal in our DFT code, 2 runs (3 atoms): 5 to 7 s each on 16 vCPUs (AMD EPYC, Intel Xeon).", "HSE06 band edges of a bulk crystal in our DFT code, 2 runs (3 atoms): 8 s each on 16 vCPUs (AMD EPYC, Intel Xeon).", "r²SCAN+rVV10 relaxation of a slab in our DFT code, 3 runs (12 to 33 atoms): 12 to 227 s each on 16 vCPUs (AMD EPYC).", "r²SCAN+rVV10 single point of a slab in our DFT code, 3 runs (12 to 33 atoms): 12 to 73 s each on 16 vCPUs (AMD EPYC, Intel Xeon)."]}